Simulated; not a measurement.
{"material": "I-43m Li₃NbO₄(100) on C2/m Ga₂O₃(100)", "family": "junctions of semiconductors and insulators", "design": {"substrate": "Ga2O3", "film": "Li3NbO4", "fit": 1}, "method": "One abrupt interface between two stoichiometric slabs in vacuum, at 0 K, with the film strained to the substrate. Indices are on the axes of each space group's standard setting. Each crystal was relaxed beforehand in r²SCAN+rVV10 in VASP. The learned potential PET-MAD ranked its faces and endings, and with D3 chose the arrangement, and but for magnetic metals and some other magnets set the film's thinning and inner displacements and each slab's far face, which DFT holds as they are. r²SCAN+rVV10 in our DFT code (PAW, 480 eV, dipole correction) relaxed up to 6 Å on each side of the interface, and the same atoms of each slab alone, for up to three pairs of endings. The values are those of the pair with the highest work of separation less the cost of its two cuts, which is the potential's less what the bare slabs gain in DFT. Band edges are those of the unstrained bulk crystals in HSE06, plus any spin–orbit shift from r²SCAN in VASP, lined up by the atoms' potentials in each slab's middle, and followed to the interface along any field there.", "check_against_measurements": {"summary": "The valence offsets were compared with published measurements on 103 pairs, whatever face was measured, and the conduction offsets on 40, many of them derived from measured gaps. They were 0.91 and 0.93 eV off (root mean square). Half of the valence offsets were within 0.38 eV, but 19 missed by over 1 eV, and the worst by 3.9 eV. Sorted afterwards, those with a face that is said to be made neutral by a partly filled plane, or with a warning of a field, did no better than predicting no change, and those with a gap of over 6 eV were about 1.2 eV off. The work and the dipole are unchecked. About a fifth of the library was added after this comparison: most of its magnets, ordered alloys and semimetals, every crystal of over 24 atoms, and those with Pr, Nd or a noble gas.", "properties": {"valence offset": {"bar": "missed, with a mean error in a change of 0.92 eV, against a bar of 0.35 and 1.76 for predicting no change", "least_change_taken_as_resolved": "0.95 eV"}, "conduction offset": {"bar": "missed, with a mean error in a change of 0.70 eV, against a bar of 0.35 and 1.42 for predicting no change", "least_change_taken_as_resolved": "0.95 eV"}}}, "known_limit": "Our DFT code often warns that a k-mesh, which is shifted off Γ, lacks the crystal's symmetry. For 107 bulk crystals with that warning, the HSE06 gaps were within 0.1 eV of VASP's. Its effect on the slabs is untested.", "warnings": ["Only those faces of Li₃NbO₄ that have small cells were tried, so it may have one of lower energy.", "Nothing tests how far the two crystals would react in time, or whether this interface could be grown. Other faces, endings or oxygen contents can give very different values."], "substrate": {"formula": "Ga2O3", "space_group": "C2/m", "lattice_lengths_A": [12.235, 3.04, 5.807], "face": "(100)", "cells_in_the_ending": 1, "outer_planes_before_relaxing": "GaO₂, Ga at 1.0 Å, O₂ at 2.1 Å", "on_the_relaxed_bare_face": "each element's outermost atom lies at a depth of 0.0 Å for O and 0.3 Å for Ga", "hse06_gap_eV": 4.17, "r2scan_rvv10_gap_without_spin_orbit_coupling_eV": 2.97, "spin_orbit_coupling_included": true, "bare_ionisation_energy_eV": 8.14, "bare_electron_affinity_eV": 3.97}, "film": {"formula": "Li3NbO4", "space_group": "I-43m", "lattice_lengths_A": [8.359, 8.359, 8.359], "face": "(100)", "cells_in_the_ending": 1, "outer_planes_before_relaxing": "Li₆Nb₂O₈, Li₆Nb₂O₈ at 2.3 Å", "on_the_relaxed_bare_face": "each element's outermost atom lies at a depth of 0.0 Å for O, 0.1 Å for Li and 0.3 Å for Nb", "note": "The lattice lengths are the unstrained crystal's, and the bare levels the strained film's.", "hse06_gap_eV": 5.48, "r2scan_rvv10_gap_without_spin_orbit_coupling_eV": 4.44, "spin_orbit_coupling_included": true, "bare_ionisation_energy_eV": 7.31, "bare_electron_affinity_eV": 1.82}, "fit": "1 cell of Li₃NbO₄(100) on 4 of Ga₂O₃(100), with [001] along [021], in 70.6 Å² and 320 atoms; the film is strained by +2.9% and −1.8% in the plane and −0.4% along its normal", "values": {"valence_offset_eV": -0.19, "conduction_offset_eV": 1.13, "work_of_separation_J_per_m2": 1.7, "shortest_distance_across_A": 1.96, "interface_dipole_eV": -1.02, "alignment": "straddling (type I), with the lower conduction edge in Ga₂O₃ and the higher valence edge in Ga₂O₃"}, "standard_errors": {}, "definitions": {"valence_offset_eV": "The film's valence edge less the substrate's.", "conduction_offset_eV": "The film's conduction edge less the substrate's.", "work_of_separation_J_per_m2": "The energy to part the interface into two relaxed slabs, with the film still strained.", "shortest_distance_across_A": "The shortest distance between an atom of the substrate and one of the film.", "interface_dipole_eV": "How far joining raises the film's levels against the substrate's, from where a common vacuum level puts them."}, "search": ["the learned potential PET-MAD, with D3's dispersion, relaxed 32 placings, and has a work of separation of 1.73 J/m² for this one", "Ga₂O₃ ends, before relaxing and in one cell of its face, in GaO₂, Ga at 1.0 Å, O₂ at 2.1 Å", "Li₃NbO₄ ends, before relaxing and in one cell of its face, in Li₆Nb₂O₈, Li₆Nb₂O₈ at 2.3 Å"], "other_endings": [], "bonding": "shortest distance across 1.96 Å (Li–O, the film's atom first); contacts within 1.17 times their covalent radii and 0.7 Å of both atoms' shortest: Li–O 8.5 per nm² at 1.96–1.98 Å, O–Ga 5.7 per nm² at 1.97–2.14 Å, Nb–O 2.8 per nm² at 2.22 Å", "structure": {"cell_A": [[6.079, 5.807, 0.0], [-6.079, 5.807, 0.0], [0.0, 0.0, 56.0]], "symbols": "O O Ga Ga O O Ga Ga O O O O Ga Ga O O Ga Ga O O O O Ga Ga O O Ga Ga O O O O Ga Ga O O Ga Ga O O O O Ga Ga O O Ga Ga O O O O Ga Ga O O Ga Ga O O O O Ga Ga O O Ga Ga O O O O Ga Ga O O Ga Ga O O O O Ga Ga O O Ga Ga O O O O Ga Ga O O Ga Ga O O O O Ga Ga O O Ga Ga O O O O Ga Ga O O Ga Ga O O O O Ga Ga O O Ga Ga O O O O Ga Ga O O Ga Ga O O O O Ga Ga O O Ga Ga O O O O Ga Ga O O Ga Ga O O Li Li O O Li Li Li Li O O O O O O Nb Nb Nb Nb O O O O O O Li Li Li Li O O Li Li Li Li O O Li Li Li Li O O O O O O Nb Nb Nb Nb O O O O O O Li Li Li Li O O Li Li Li Li O O Li Li Li Li O O O O O O Nb Nb Nb Nb O O O O O O Li Li Li Li O O Li Li Li Li O O Li Li Li Li O O O O O O Nb Nb Nb Nb O O O O O O Li Li Li Li O O Li Li Li Li O O Li Li Li Li O O O O O O Nb Nb Nb Nb O O O O O O Li Li Li Li O O Li Li", "substrate_atoms": 160, "positions_from_the_learned_potential_A": [[-1.52, 7.03, 6.63], [4.56, 4.52, 6.65], [3.04, 5.78, 6.91], [-1.52, 8.67, 7.51], [-3.04, 8.66, 8.57], [-3.04, 5.8, 8.8], [4.56, 5.77, 9.82], [-0.0, 8.76, 10.52], [-1.52, 9.96, 10.66], [-1.52, 7.38, 10.73], [-3.04, 8.56, 12.55], [-0.0, 5.95, 12.63], [-1.52, 7.16, 12.71], [3.04, 4.34, 13.52], [-1.52, 10.11, 14.56], [-1.52, 7.29, 14.64], [-3.04, 7.25, 15.68], [4.56, 4.43, 16.49], [3.04, 5.64, 16.57], [3.04, 3.03, 16.66], [-1.52, 10.01, 18.49], [-1.52, 7.41, 18.57], [-3.04, 8.62, 18.65], [4.56, 5.8, 19.46], [3.04, 5.76, 20.5], [3.04, 2.94, 20.59], [-1.52, 8.71, 21.62], [-0.0, 5.89, 22.43], [-1.52, 7.1, 22.51], [4.56, 4.49, 22.6], [3.04, 5.66, 24.43], [0.0, 8.86, 24.5], [-1.52, 10.07, 24.58], [-3.04, 7.26, 25.4], [-1.52, 7.24, 26.42], [4.56, 4.38, 26.51], [3.04, 4.39, 27.52], [-1.5, 7.22, 28.35], [-3.03, 8.6, 28.47], [-3.02, 5.94, 28.46], [-4.56, 7.03, 6.63], [1.52, 4.52, 6.65], [-0.0, 5.78, 6.91], [1.52, 2.87, 7.51], [-0.0, 2.85, 8.57], [-0.0, 11.61, 8.8], [1.52, 5.77, 9.82], [3.04, 2.96, 10.52], [1.52, 4.15, 10.66], [1.52, 1.57, 10.73], [0.0, 2.75, 12.55], [-3.04, 5.95, 12.63], [-4.56, 7.16, 12.71], [0.0, 4.34, 13.52], [1.52, 4.3, 14.56], [1.52, 1.48, 14.64], [0.0, 1.44, 15.68], [1.52, 4.43, 16.49], [0.0, 5.64, 16.57], [-0.0, 3.03, 16.66], [1.52, 4.21, 18.49], [1.52, 1.6, 18.57], [0.0, 2.81, 18.65], [1.52, 5.8, 19.46], [-0.0, 5.76, 20.5], [-0.0, 2.94, 20.59], [1.52, 2.9, 21.62], [-3.04, 5.89, 22.43], [-4.56, 7.1, 22.51], [1.52, 4.49, 22.6], [-0.0, 5.66, 24.43], [3.04, 3.05, 24.5], [1.52, 4.26, 24.58], [0.0, 1.45, 25.4], [-4.56, 7.25, 26.44], [1.52, 4.38, 26.51], [0.0, 4.39, 27.52], [-4.56, 7.17, 28.37], [-0.01, 2.79, 28.47], [-0.01, 0.13, 28.46], [1.52, 7.03, 6.63], [-4.56, 4.52, 6.65], [-0.0, 11.58, 6.91], [1.52, 8.67, 7.51], [-0.0, 8.66, 8.57], [-0.0, 5.8, 8.8], [-4.56, 5.77, 9.82], [-3.04, 2.96, 10.52], [1.52, 9.96, 10.66], [1.52, 7.38, 10.73], [-0.0, 8.56, 12.55], [3.04, 5.95, 12.63], [1.52, 7.16, 12.71], [0.0, 10.15, 13.52], [1.52, 10.11, 14.56], [1.52, 7.29, 14.64], [-0.0, 7.25, 15.68], [-4.56, 4.43, 16.49], [0.0, 11.45, 16.57], [-0.0, 8.84, 16.66], [1.52, 10.01, 18.49], [1.52, 7.41, 18.57], [0.0, 8.62, 18.65], [-4.56, 5.8, 19.46], [-0.0, 11.56, 20.5], [-0.0, 8.75, 20.59], [1.52, 8.71, 21.62], [3.04, 5.89, 22.43], [1.52, 7.1, 22.51], [-4.56, 4.49, 22.6], [0.0, 11.47, 24.43], [-3.04, 3.06, 24.5], [1.52, 10.07, 24.58], [0.0, 7.26, 25.38], [1.52, 7.23, 26.42], [-4.56, 4.37, 26.51], [0.0, 10.14, 27.54], [1.52, 7.26, 28.37], [0.01, 8.55, 28.48], [0.02, 5.96, 28.5], [4.56, 7.03, 6.63], [-1.52, 4.52, 6.65], [-3.04, 5.78, 6.91], [-1.52, 2.87, 7.51], [3.04, 8.66, 8.57], [3.04, 5.8, 8.8], [-1.52, 5.77, 9.82], [-0.0, 2.96, 10.52], [-1.52, 4.15, 10.66], [-1.52, 1.57, 10.73], [3.04, 8.56, 12.55], [-0.0, 0.14, 12.63], [4.56, 7.16, 12.71], [-3.04, 4.34, 13.52], [-1.52, 4.3, 14.56], [-1.52, 1.48, 14.64], [3.04, 7.25, 15.68], [-1.52, 4.43, 16.49], [-3.04, 5.64, 16.57], [-3.04, 3.03, 16.66], [-1.52, 4.21, 18.49], [-1.52, 1.6, 18.57], [3.04, 8.62, 18.65], [-1.52, 5.8, 19.46], [-3.04, 5.76, 20.5], [-3.04, 2.94, 20.59], [-1.52, 2.9, 21.62], [-0.0, 0.08, 22.43], [4.56, 7.1, 22.51], [-1.52, 4.49, 22.6], [-3.04, 5.67, 24.43], [-0.0, 3.05, 24.5], [-1.52, 4.26, 24.58], [3.04, 7.26, 25.38], [4.56, 7.24, 26.43], [-1.52, 4.37, 26.51], [-3.04, 4.33, 27.54], [4.54, 7.22, 28.36], [3.03, 8.54, 28.48], [3.02, 5.96, 28.5], [1.52, 4.32, 49.25], [-4.56, 7.24, 49.25], [0.23, 8.68, 49.36], [2.81, 8.67, 49.37], [4.58, 7.11, 49.26], [4.52, 4.46, 49.26], [-1.49, 4.46, 49.26], [-1.55, 7.1, 49.26], [0.09, 11.46, 49.3], [2.95, 5.9, 49.3], [0.09, 5.9, 49.3], [-3.13, 5.65, 49.3], [0.02, 2.87, 49.12], [-3.06, 8.68, 49.13], [1.52, 7.11, 49.03], [-4.56, 4.44, 49.03], [-2.86, 8.68, 47.28], [-0.18, 2.87, 47.28], [1.52, 10.14, 47.19], [1.52, 7.22, 47.19], [-1.61, 7.27, 47.13], [-1.42, 4.28, 47.13], [-1.43, 1.47, 47.13], [4.46, 4.28, 47.13], [-0.16, 5.88, 47.11], [-2.89, 5.68, 47.11], [3.19, 5.87, 47.11], [5.92, 5.68, 47.11], [1.52, 4.2, 47.07], [1.52, 1.54, 47.07], [-0.0, 8.68, 46.96], [3.04, 8.68, 46.96], [1.52, 10.07, 45.19], [1.52, 7.3, 45.19], [0.17, 2.87, 45.15], [2.87, 2.87, 45.15], [-1.45, 7.09, 45.09], [-1.59, 4.46, 45.09], [4.62, 4.46, 45.1], [4.49, 7.09, 45.09], [0.07, 5.72, 45.07], [-3.11, 5.84, 45.07], [-6.01, 5.84, 45.07], [2.97, 5.72, 45.07], [0.02, 8.68, 44.98], [3.02, 8.69, 44.98], [-4.56, 7.02, 44.94], [1.52, 4.53, 44.94], [-2.87, 2.88, 43.12], [-0.18, 8.68, 43.11], [1.52, 4.31, 43.08], [-4.56, 7.25, 43.08], [4.46, 7.28, 42.97], [-1.42, 10.08, 42.97], [-1.41, 7.27, 42.97], [-1.63, 4.28, 42.97], [5.93, 5.88, 42.95], [3.18, 5.68, 42.95], [-2.9, 5.88, 42.95], [-0.14, 5.67, 42.95], [1.51, 10.01, 42.9], [1.53, 7.35, 42.9], [0.02, 2.87, 42.84], [3.01, 2.88, 42.85], [1.51, 4.25, 41.07], [1.52, 1.5, 41.07], [0.16, 8.67, 40.99], [2.88, 8.69, 40.99], [4.64, 7.1, 40.93], [4.47, 4.46, 40.93], [-1.45, 4.46, 40.93], [-1.6, 7.09, 40.93], [0.07, 11.52, 40.92], [2.97, 5.84, 40.92], [0.07, 5.84, 40.92], [-3.11, 5.72, 40.91], [0.02, 2.87, 40.82], [-3.06, 8.69, 40.82], [1.52, 7.02, 40.77], [-4.56, 4.53, 40.77], [-2.87, 8.68, 38.95], [-0.18, 2.87, 38.95], [1.52, 10.11, 38.91], [1.52, 7.25, 38.91], [-1.62, 7.28, 38.81], [-1.42, 4.28, 38.81], [-1.41, 1.47, 38.81], [4.45, 4.28, 38.81], [-0.15, 5.88, 38.79], [-2.9, 5.68, 38.79], [3.18, 5.88, 38.79], [5.94, 5.67, 38.79], [1.51, 4.2, 38.74], [1.53, 1.54, 38.74], [0.02, 8.68, 38.68], [3.01, 8.69, 38.68], [1.51, 10.06, 36.9], [1.52, 7.3, 36.91], [0.16, 2.87, 36.83], [2.88, 2.88, 36.83], [-1.44, 7.1, 36.77], [-1.61, 4.46, 36.77], [4.63, 4.46, 36.77], [4.48, 7.09, 36.77], [0.07, 5.71, 36.75], [-3.11, 5.84, 36.75], [-6.01, 5.84, 36.75], [2.97, 5.72, 36.75], [0.02, 8.68, 36.65], [3.02, 8.69, 36.65], [-4.56, 7.02, 36.61], [1.52, 4.53, 36.61], [-2.87, 2.88, 34.79], [-0.17, 8.69, 34.79], [1.52, 4.3, 34.76], [-4.56, 7.26, 34.76], [4.45, 7.28, 34.66], [-1.42, 10.09, 34.65], [-1.4, 7.28, 34.66], [-1.62, 4.28, 34.65], [5.91, 5.89, 34.63], [3.16, 5.7, 34.62], [-2.87, 5.89, 34.63], [-0.14, 5.69, 34.62], [1.52, 10.0, 34.6], [1.52, 7.35, 34.56], [0.0, 2.87, 34.54], [-3.05, 8.68, 34.54], [1.52, 4.27, 32.76], [1.52, 1.5, 32.79], [0.17, 8.69, 32.67], [2.88, 8.69, 32.67], [4.64, 7.1, 32.59], [4.5, 4.49, 32.62], [-1.47, 4.49, 32.62], [-1.61, 7.1, 32.6], [0.07, 11.55, 32.63], [2.96, 5.87, 32.6], [0.08, 5.87, 32.6], [-3.1, 5.74, 32.63], [0.0, 2.83, 32.54], [-3.04, 8.64, 32.54], [1.52, 7.05, 32.43], [-4.56, 4.57, 32.47], [-2.93, 8.78, 30.68], [-0.1, 2.97, 30.68], [1.52, 10.15, 30.64], [1.52, 7.24, 30.54], [-1.65, 7.32, 30.39], [-1.38, 4.31, 30.58], [-1.38, 1.51, 30.39], [4.43, 4.31, 30.58], [-0.14, 5.85, 30.45], [-2.94, 5.7, 30.41], [3.16, 5.84, 30.44], [-0.11, 11.51, 30.41], [1.52, 4.16, 30.56], [1.52, 1.58, 30.34], [-0.0, 8.8, 30.42], [-3.04, 2.99, 30.42]], "relaxed_positions_A": [[-1.52, 7.03, 6.63], [4.56, 4.52, 6.65], [3.04, 5.78, 6.91], [-1.52, 8.67, 7.51], [-3.04, 8.66, 8.57], [-3.04, 5.8, 8.8], [4.56, 5.77, 9.82], [-0.0, 8.76, 10.52], [-1.52, 9.96, 10.66], [-1.52, 7.38, 10.73], [-3.04, 8.56, 12.55], [0.0, 5.95, 12.63], [-1.52, 7.16, 12.71], [3.04, 4.34, 13.52], [-1.52, 10.11, 14.56], [-1.52, 7.29, 14.64], [-3.04, 7.25, 15.68], [4.56, 4.43, 16.49], [3.04, 5.64, 16.57], [3.04, 3.03, 16.66], [-1.52, 10.01, 18.49], [-1.52, 7.41, 18.57], [-3.04, 8.62, 18.65], [4.56, 5.8, 19.46], [3.04, 5.76, 20.5], [3.04, 2.94, 20.59], [-1.52, 8.71, 21.62], [0.0, 5.89, 22.43], [-1.52, 7.1, 22.51], [4.56, 4.49, 22.6], [3.04, 5.66, 24.43], [-0.0, 8.86, 24.5], [-1.52, 10.06, 24.58], [-3.04, 7.26, 25.4], [-1.52, 7.24, 26.42], [4.56, 4.37, 26.51], [3.04, 4.39, 27.52], [-1.5, 7.22, 28.36], [-3.03, 8.59, 28.47], [-3.02, 5.94, 28.45], [-4.56, 7.03, 6.63], [1.52, 4.52, 6.65], [-0.0, 5.78, 6.91], [1.52, 2.87, 7.51], [-0.0, 2.85, 8.57], [-0.0, 11.61, 8.8], [1.52, 5.77, 9.82], [3.04, 2.96, 10.52], [1.52, 4.15, 10.66], [1.52, 1.57, 10.73], [0.0, 2.75, 12.55], [-3.04, 5.95, 12.63], [-4.56, 7.16, 12.71], [0.0, 4.34, 13.52], [1.52, 4.3, 14.56], [1.52, 1.48, 14.64], [0.0, 1.44, 15.68], [1.52, 4.43, 16.49], [0.0, 5.64, 16.57], [0.0, 3.03, 16.66], [1.52, 4.21, 18.49], [1.52, 1.6, 18.57], [0.0, 2.81, 18.65], [1.52, 5.8, 19.46], [0.0, 5.76, 20.5], [0.0, 2.94, 20.59], [1.52, 2.9, 21.62], [-3.04, 5.89, 22.43], [-4.56, 7.1, 22.51], [1.52, 4.49, 22.6], [-0.0, 5.66, 24.43], [3.04, 3.05, 24.5], [1.52, 4.26, 24.58], [0.0, 1.45, 25.4], [-4.56, 7.25, 26.44], [1.52, 4.38, 26.5], [0.0, 4.39, 27.52], [-4.56, 7.17, 28.37], [-0.01, 2.78, 28.47], [-0.02, 0.13, 28.45], [1.52, 7.03, 6.63], [-4.56, 4.52, 6.65], [-0.0, 11.58, 6.91], [1.52, 8.67, 7.51], [-0.0, 8.66, 8.57], [-0.0, 5.8, 8.8], [-4.56, 5.77, 9.82], [-3.04, 2.96, 10.52], [1.52, 9.96, 10.66], [1.52, 7.38, 10.73], [0.0, 8.56, 12.55], [3.04, 5.95, 12.63], [1.52, 7.16, 12.71], [0.0, 10.15, 13.52], [1.52, 10.11, 14.56], [1.52, 7.29, 14.64], [0.0, 7.25, 15.68], [-4.56, 4.43, 16.49], [0.0, 11.45, 16.57], [0.0, 8.84, 16.66], [1.52, 10.01, 18.49], [1.52, 7.41, 18.57], [0.0, 8.62, 18.65], [-4.56, 5.8, 19.46], [0.0, 11.56, 20.5], [0.0, 8.75, 20.59], [1.52, 8.71, 21.62], [3.04, 5.89, 22.43], [1.52, 7.1, 22.51], [-4.56, 4.49, 22.6], [0.0, 11.47, 24.43], [-3.04, 3.05, 24.5], [1.52, 10.07, 24.58], [0.0, 7.26, 25.39], [1.52, 7.23, 26.43], [-4.56, 4.37, 26.51], [0.0, 10.14, 27.54], [1.52, 7.26, 28.39], [0.01, 8.55, 28.47], [0.02, 5.96, 28.49], [4.56, 7.03, 6.63], [-1.52, 4.52, 6.65], [-3.04, 5.78, 6.91], [-1.52, 2.87, 7.51], [3.04, 8.66, 8.57], [3.04, 5.8, 8.8], [-1.52, 5.77, 9.82], [-0.0, 2.96, 10.52], [-1.52, 4.15, 10.66], [-1.52, 1.57, 10.73], [3.04, 8.56, 12.55], [0.0, 0.14, 12.63], [4.56, 7.16, 12.71], [-3.04, 4.34, 13.52], [-1.52, 4.3, 14.56], [-1.52, 1.48, 14.64], [3.04, 7.25, 15.68], [-1.52, 4.43, 16.49], [-3.04, 5.64, 16.57], [-3.04, 3.03, 16.66], [-1.52, 4.21, 18.49], [-1.52, 1.6, 18.57], [3.04, 8.62, 18.65], [-1.52, 5.8, 19.46], [-3.04, 5.76, 20.5], [-3.04, 2.94, 20.59], [-1.52, 2.9, 21.62], [0.0, 0.08, 22.43], [4.56, 7.1, 22.51], [-1.52, 4.49, 22.6], [-3.04, 5.67, 24.43], [-0.0, 3.05, 24.5], [-1.52, 4.26, 24.58], [3.03, 7.26, 25.39], [4.56, 7.24, 26.42], [-1.52, 4.37, 26.51], [-3.04, 4.33, 27.54], [4.54, 7.22, 28.36], [3.03, 8.55, 28.47], [3.02, 5.96, 28.49], [1.52, 4.31, 49.27], [-4.56, 7.23, 49.27], [0.23, 8.67, 49.38], [2.81, 8.67, 49.38], [4.58, 7.1, 49.28], [4.52, 4.46, 49.28], [-1.49, 4.45, 49.28], [-1.55, 7.1, 49.28], [0.09, 11.45, 49.31], [2.95, 5.89, 49.32], [0.09, 5.89, 49.32], [-3.13, 5.65, 49.32], [0.02, 2.87, 49.14], [-3.06, 8.67, 49.14], [1.52, 7.11, 49.05], [-4.56, 4.43, 49.05], [-2.86, 8.67, 47.3], [-0.18, 2.87, 47.3], [1.52, 10.13, 47.2], [1.52, 7.22, 47.2], [-1.61, 7.27, 47.14], [-1.42, 4.28, 47.15], [-1.43, 1.46, 47.15], [4.47, 4.28, 47.14], [-0.16, 5.87, 47.12], [-2.89, 5.67, 47.12], [3.19, 5.87, 47.12], [5.92, 5.68, 47.13], [1.52, 4.2, 47.08], [1.52, 1.54, 47.08], [-0.0, 8.67, 46.98], [3.04, 8.67, 46.98], [1.52, 10.06, 45.21], [1.52, 7.29, 45.21], [0.17, 2.87, 45.16], [2.87, 2.87, 45.16], [-1.45, 7.09, 45.11], [-1.59, 4.46, 45.11], [4.62, 4.46, 45.11], [4.49, 7.09, 45.11], [0.07, 5.71, 45.09], [-3.11, 5.83, 45.09], [-6.01, 5.83, 45.09], [2.97, 5.71, 45.09], [0.02, 8.67, 44.99], [3.02, 8.68, 45.0], [-4.56, 7.02, 44.95], [1.52, 4.53, 44.95], [-2.87, 2.87, 43.13], [-0.18, 8.68, 43.13], [1.52, 4.3, 43.09], [-4.55, 7.25, 43.09], [4.46, 7.28, 42.99], [-1.42, 10.08, 42.99], [-1.41, 7.27, 42.99], [-1.63, 4.27, 42.98], [5.93, 5.87, 42.97], [3.18, 5.68, 42.97], [-2.9, 5.88, 42.97], [-0.14, 5.67, 42.97], [1.51, 10.0, 42.92], [1.53, 7.34, 42.92], [0.02, 2.87, 42.86], [3.01, 2.87, 42.86], [1.51, 4.25, 41.08], [1.52, 1.49, 41.08], [0.16, 8.67, 41.01], [2.88, 8.68, 41.01], [4.64, 7.09, 40.95], [4.47, 4.46, 40.95], [-1.45, 4.46, 40.95], [-1.6, 7.09, 40.95], [0.07, 11.51, 40.93], [2.97, 5.84, 40.93], [0.07, 5.83, 40.93], [-3.11, 5.71, 40.93], [0.02, 2.86, 40.83], [-3.06, 8.68, 40.83], [1.52, 7.02, 40.79], [-4.56, 4.53, 40.79], [-2.87, 8.68, 38.97], [-0.18, 2.87, 38.97], [1.52, 10.11, 38.93], [1.52, 7.25, 38.93], [-1.62, 7.28, 38.82], [-1.42, 4.27, 38.82], [-1.41, 1.46, 38.82], [4.45, 4.27, 38.82], [-0.15, 5.87, 38.8], [-2.9, 5.68, 38.8], [3.18, 5.88, 38.81], [5.94, 5.67, 38.81], [1.51, 4.2, 38.75], [1.53, 1.54, 38.75], [0.02, 8.67, 38.7], [3.01, 8.68, 38.7], [1.51, 10.05, 36.92], [1.52, 7.3, 36.92], [0.16, 2.86, 36.85], [2.88, 2.88, 36.84], [-1.44, 7.09, 36.79], [-1.61, 4.46, 36.79], [4.63, 4.46, 36.79], [4.48, 7.09, 36.79], [0.07, 5.71, 36.77], [-3.11, 5.84, 36.77], [-6.01, 5.83, 36.77], [2.97, 5.71, 36.77], [0.02, 8.67, 36.67], [3.02, 8.68, 36.67], [-4.56, 7.02, 36.63], [1.52, 4.53, 36.63], [-2.87, 2.87, 34.8], [-0.17, 8.68, 34.8], [1.52, 4.3, 34.77], [-4.56, 7.25, 34.77], [4.44, 7.27, 34.66], [-1.42, 10.08, 34.66], [-1.4, 7.27, 34.66], [-1.63, 4.27, 34.66], [5.91, 5.89, 34.64], [3.17, 5.68, 34.63], [-2.87, 5.89, 34.64], [-0.13, 5.68, 34.63], [1.52, 10.0, 34.61], [1.52, 7.34, 34.56], [0.01, 2.87, 34.56], [-3.05, 8.68, 34.56], [1.52, 4.27, 32.78], [1.52, 1.49, 32.81], [0.16, 8.69, 32.67], [2.88, 8.69, 32.67], [4.64, 7.1, 32.6], [4.51, 4.48, 32.62], [-1.47, 4.48, 32.62], [-1.6, 7.1, 32.61], [0.07, 11.55, 32.63], [2.96, 5.86, 32.59], [0.08, 5.86, 32.59], [-3.11, 5.74, 32.63], [0.01, 2.83, 32.54], [-3.05, 8.64, 32.54], [1.52, 7.05, 32.43], [-4.56, 4.57, 32.47], [-2.94, 8.78, 30.68], [-0.1, 2.97, 30.68], [1.52, 10.15, 30.64], [1.52, 7.25, 30.53], [-1.65, 7.32, 30.38], [-1.38, 4.31, 30.57], [-1.38, 1.51, 30.38], [4.42, 4.31, 30.57], [-0.14, 5.85, 30.45], [-2.94, 5.7, 30.42], [3.17, 5.85, 30.45], [-0.1, 11.51, 30.42], [1.52, 4.17, 30.54], [1.52, 1.57, 30.33], [-0.0, 8.8, 30.42], [-3.04, 2.99, 30.42]], "largest_force_eV_per_A": 0.022}, "run_times": ["structure search with the learned potential PET-MAD and D3 (320 atoms): 1,284 s on 16 vCPUs (AMD EPYC).", "r²SCAN+rVV10 potentials and edges of a bulk crystal in our DFT code, 2 runs (10 to 32 atoms): 6 to 9 s each on 16 vCPUs (AMD EPYC).", "HSE06 band edges of a bulk crystal in our DFT code (10 atoms): 10 s on 16 vCPUs (AMD EPYC).", "HSE06 band edges of a bulk crystal in our DFT code (32 atoms): 17 s on 60 vCPUs (AMD EPYC).", "r²SCAN+rVV10 relaxation of a slab in our DFT code, 3 runs (160 to 320 atoms): 71 to 888 s each on 16 vCPUs (AMD EPYC).", "r²SCAN+rVV10 single point of a slab in our DFT code (320 atoms): 510 s on 60 vCPUs (AMD EPYC).", "r²SCAN+rVV10 single point of a slab in our DFT code, 2 runs (160 atoms): 122 to 185 s each on 16 vCPUs (AMD EPYC)."]}